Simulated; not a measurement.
{"title": "Diffusion of Ru through Mo₂C, as an interstitial", "series": ["Guests in Mo₂C, between the sites", "Ru in conducting carbides, between the sites"], "method": "Plane-wave PAW DFT in our DFT code, in a neutral periodic cell of the ideal crystal, of fixed size, at 0 K, with no zero-point energy or spin–orbit coupling. The learned potential PET-OMat-S 1.0 proposed starting structures, and gives none of the values. r²SCAN relaxed them with quicker settings: a 2×2×2 k-mesh, a smearing of 0.2 eV, coarser grids, larger cores for a host's late metals, and plane waves that fade out around 390 eV. r²SCAN's energies are single points at those structures, on a 6×6×5 mesh (interpolated from a coarser one) with that cutoff at 450 eV and a search for lower electronic and magnetic states, and are extrapolated from a smearing of 0.1 eV to none. PBEsol, RPBE and optB86b-vdW gave single points on the coarse mesh, with spin only where r²SCAN has moments and with those structures stretched to each one's own lattice, and take r²SCAN's correction for the mesh. HSE06 did likewise at r²SCAN's lattice, for r²SCAN's lowest form and highest saddle alone, though a hybrid on so coarse a mesh is unreliable in a conductor.", "search": "The potential found 15 forms and tried 90 paths between them. r²SCAN then made 25 relaxations, screened the saddles that could matter by single points, and made 14 climbing-image elastic bands, from bent starts. No saddle's vibrations were calculated. The search lets the guest push out a host atom that stays near, but adds no other defect to the ideal crystal. This is diffusion through the perfect lattice, while in a real film grain boundaries are often much faster.", "definitions": "The migration barrier is the highest saddle of the lowest path found on which the guest can travel without end, over the defect's lowest form. The highest saddle over the guest's own element is the solution energy plus the barrier. The guest comes from hexagonal close-packed Ru. The host's formation energy takes its carbon from diamond. A relaxation volume is by how much the defect would swell the crystal at a fixed shape (which the bulk modulus also assumes), and directions are on the conventional cell's three axes.", "known_errors": "Interstitials' barriers in compounds haven't been checked against measurements. In tests, a final mesh 1.6 times as dense moved 9 barriers by 0.01 eV on average (0.4% of their size, and 0.03 eV at most), and 21 vacancies' formation energies by 0.03 eV on average (1.4% of their size, and 0.13 eV at most). Cells of twice the size moved 14 barriers by 0.09 eV on average (3.0% of their size, and 0.39 eV at most), and 12 vacancies' formation energies by 0.07 eV on average (2.3% of their size, and 0.29 eV at most). VASP in our DFT code's place moved 7 barriers by 0.01 eV on average (0.3% of their size, and 0.02 eV at most), and 4 vacancies' formation energies by 0.01 eV on average (0.3% of their size, and 0.02 eV at most). The search can miss a lower path or form. Of 53 routes that a test searched again, twice as hard and with other potentials, 4 ended with a saddle or a resting form over 0.1 eV lower, and 2 with one that much higher, by up to 23% of the barrier. ", "doubts": ["Some of these results are doubtful; see the notes after them."], "host": {"name": "Mo₂C", "structure": "anti-α-PbO₂ type", "space_group": "Pbcn (60)", "r²SCAN lattice constants, Å": [4.725, 6.052, 5.209], "r²SCAN bulk modulus, GPa": 308, "supercell": "144 sites, at least 12.05 Å from their images", "formation energy, eV per atom": {"r²SCAN": -0.17, "PBEsol": -0.2, "RPBE": -0.18, "optB86b-vdW": -0.19}, "r²SCAN mean Bader charges, e": {"Mo": 0.8, "C": -1.61}, "r²SCAN chemical potentials, in eV from the pure elements'": {"Mo-rich": {"Mo": 0.0, "C": -0.51}, "C-rich": {"Mo": -0.25, "C": 0.0}}}, "values": {"migration barrier, eV": {"r²SCAN": 0.73, "PBEsol": 0.68, "RPBE": 0.67, "optB86b-vdW": 0.67, "HSE06": 0.77}, "solution energy, eV": {"r²SCAN": 5.31, "PBEsol": 5.43, "RPBE": 5.27, "optB86b-vdW": 5.23}, "highest saddle over the guest's own element, eV": {"r²SCAN": 6.03, "PBEsol": 6.11, "RPBE": 5.95, "optB86b-vdW": 5.9}, "directions": "That barrier is for travel along [0 0 1] or any equivalent.", "migration barrier in all three dimensions, eV": {"r²SCAN": 1.32, "PBEsol": 1.58, "RPBE": 1.35, "optB86b-vdW": 1.5}, "agreement": "r²SCAN, PBEsol, RPBE and optB86b-vdW put the migration barrier from 0.67 to 0.73 eV, a spread of 8% of r²SCAN's value."}, "rates": {"about": "Each is log₁₀ of a rate in s⁻¹, as ν exp(−E/kT) with that functional's energy. ν is 4 THz, the frequency in a sine-shaped well of the limiting hop's r²SCAN height, length and mass. That leaves out the entropy and the number of equivalent hops, which can add two or more decades, and an error of 0.1 eV is 0.75 decades at 400 °C.", "one interstitial's passages over the highest saddle": {"100 °C": {"r²SCAN": 2.8, "PBEsol": 3.4, "RPBE": 3.5, "optB86b-vdW": 3.6}, "400 °C": {"r²SCAN": 7.2, "PBEsol": 7.5, "RPBE": 7.5, "optB86b-vdW": 7.6}, "800 °C": {"r²SCAN": 9.2, "PBEsol": 9.4, "RPBE": 9.4, "optB86b-vdW": 9.5}}}, "the lowest form, in r²SCAN": {"form": "The guest lies off the sites, 1.52 Å from the nearest. Empty or shared site: Mo (1.5 Å from the guest). An atom of Mo (2.2 Å from the guest) lies off the sites, 2.06 Å from an atom of C.", "guest's nearest atoms' distances, Å": {"Mo": [2.24, 2.36, 2.43, 2.55, 2.71, 2.76], "C": [2.26, 2.45, 2.51]}, "guest's Bader charge, e": -0.38, "guest's Bader volume, Å³": 14.5, "guest's moment, μB": 0.0, "relaxation volume, Å³": 16.0, "atoms around the guest (x y z from it, Å)": "Mo 1.62 -0.34 1.51; C 2.16 -0.06 -0.65; Mo -1.51 1.81 0.09; Mo -1.49 -1.90 0.22; C -2.36 -0.07 -0.65; C -0.10 -1.63 1.90; Mo 1.12 1.55 -1.68; Mo 1.25 -1.73 -1.67; Mo -1.26 -0.05 -2.46; Mo -1.17 -0.04 2.76; C -0.02 3.05 -0.73; C -0.05 -3.12 -0.71; Mo 1.10 2.88 1.03; C -2.43 1.44 1.93; C 2.42 1.50 1.99; Mo 1.09 -3.13 1.04"}, "the highest saddle, in r²SCAN": {"on a hop in which": "the guest moves 1.14 Å and an atom of Mo moves 0.94 Å", "guest's nearest atoms' distances, Å": {"C": [2.21, 2.29, 2.6], "Mo": [2.27, 2.44, 2.59, 2.61, 2.82, 2.83, 2.85]}, "guest's Bader charge, e": -0.29, "guest's Bader volume, Å³": 14.6, "guest's moment, μB": 0.0, "relaxation volume, Å³": 15.6, "atoms around the guest (x y z from it, Å)": "C -1.81 -0.28 1.24; Mo -1.68 -1.16 -0.98; C 0.45 -1.78 -1.37; Mo 1.94 1.43 0.43; Mo 1.78 -1.86 0.33; C -1.88 1.15 -1.39; Mo -0.66 1.28 2.17; Mo 1.67 -0.30 -2.25; Mo -0.67 2.71 -0.48; Mo -0.69 -1.81 2.10; C 0.52 2.79 1.25; C 2.92 -0.27 1.24; Mo -3.02 1.20 0.32; Mo -0.66 1.17 -3.06; Mo 1.69 -0.28 2.93; C 2.90 1.21 -1.40"}, "path": {"about": "Energies here are r²SCAN's with the quicker settings, over form A, which is the lowest with the final ones. These hops can be repeated without end, and each round advances the guest by 2.6 Å along [0 0 1] on average.", "forms": {"A": {"energy, eV": 0.0, "form": "The guest lies off the sites, 1.52 Å from the nearest. Empty or shared site: Mo (1.5 Å from the guest). An atom of Mo (2.2 Å from the guest) lies off the sites, 2.06 Å from an atom of C."}, "B": {"energy, eV": 0.58, "form": "The guest lies off the sites, 0.72 Å from the nearest. Empty or shared site: Mo (0.7 Å from the guest). An atom of Mo (2.3 Å from the guest) lies off the sites, 2.27 Å from an atom of C."}}, "hops": [{"from": "A", "to": "B", "in which": "the guest moves 1.25 Å and an atom of Mo moves 1.09 Å", "top, eV": 0.63}, {"from": "B", "to": "A", "in which": "the guest moves 1.14 Å and an atom of Mo moves 0.94 Å", "top, eV": 0.72}, {"from": "A", "to": "A", "in which": "the guest moves 1.37 Å", "top, eV": 0.24}]}, "notes_on_the_results": {"doubts": ["With the quicker settings r²SCAN also found a structure 0.16 eV under the lowest interstitial, in which the defect has come apart or disordered the host. It isn't counted."]}, "run_times": ["r²SCAN relaxation of the perfect supercell, in our DFT code (144 atoms): 133 s on 16 vCPUs (AMD EPYC).", "r²SCAN single points at the full cutoff, on the fine mesh with a search for lower electronic states, and on the coarse mesh, in our DFT code, 7 runs (144 to 145 atoms): 526 to 979 s each on 32 vCPUs (AMD EPYC, Intel Xeon).", "single points in PBEsol, RPBE, optB86b-vdW, in our DFT code, 2 runs (144 to 145 atoms): 395 to 2,191 s each on 8 vCPUs (AMD EPYC).", "relaxations of a reference crystal or molecule in each functional, in our DFT code, 8 runs (1 to 12 atoms): 5 to 66 s each on 8 vCPUs (AMD EPYC, Intel Xeon).", "a search for forms and paths with the learned potential PET-OMat-S 1.0, which only proposes structures (145 atoms): 2,436 s on 8 vCPUs (AMD EPYC).", "a stretch of the search for the lowest path, which is many r²SCAN relaxations and elastic bands, in our DFT code, 6 runs (145 atoms): 1,953 to 4,182 s each on 16 vCPUs (AMD EPYC).", "single points in HSE06, in our DFT code (145 atoms): 73 s on one H200."]}